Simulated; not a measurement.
{"series": "Thermal ALD from TiCl4 and Al(N(CH3)2)3 and then H2", "what_changes": "the film or its face", "about": "These values are gathered from the members' own records, and the series may have further members that aren't given here. A pair of members is compared in the methods that have both. The methods disagree on it if two put it in opposite orders, each by more than any stated margin, and it's otherwise too close to tell if one is within that margin. Signs are counted likewise. A percentage is null where the mean size is within the margin. Agreement between methods doesn't show that they're right.", "quantities": [{"quantity": "the width of the film's window of self-limited growth up to 400 °C, in K (25 for each temperature in it)", "methods_and_checks": ["Our own mean-field simulations of thermal ALD on one face of the film, every 25 °C from 50 to 650 °C, with rate constants from plane-wave DFT: rev-vdW-DF2's structures and vibrations, and each functional's single points. Doses are 10 Pa of the precursor for 2 s and 100 Pa of each co-reactant for 10 s. optB88-vdW is close kin to rev-vdW-DF2, and RPBE has no dispersion, which can give a molecule a false barrier to landing. The model has only the film's own surface and buries free carbon only where a quantity says so, so it can miss the decomposition that ends a real window. It assumes that by-products never return, so that an uphill cycle can run, that a dose of Si or B limits itself, and that just one layer of a compound film can react in a cycle, and mixes freely. It also assumes that H and a co-reactant's own species don't crowd the precursor's, though in DFT's layers they do. Many windows rest on that, so a note gives rev-vdW-DF2's value with shared crowding where it differs. Each cycle has its own list of steps, whose choice can change a carbon-bearing precursor's growth hundreds of times, and decide whether there is any. A full layer can jam, since a step's products need their whole size in it, which can give a false lack of growth. Growth can be very sensitive to those sizes: making one residue 7% smaller cut one cycle's a hundredfold, and giving fragments that differ only in H their own sizes, in place of one, moved some onsets by over 200 K, in several functionals alike. Growth counts as the film's where it's near its composition, the precursor doesn't go on depositing with its residues, and no one foreign solid stays favoured, with over one atom a nm² of its foreign elements on the face, through all the doses (in unlimited growth, the precursor's) of the last cycle, or of most of the last ones where they swing. One usually is after some dose, so a real film may be impure. Growth doesn't count as self-limited where a longer dose of the precursor, or of a co-reactant with Al or Zn, was found to raise the deposit steeply, to several layers. All four functionals put every checked deposition from a halide, a carbonyl or RuO4 too far uphill, by about half of its enthalpy's mean size, so a lack of growth, or etching, may be false even where they agree. This model missed our pass mark against published processes (70% of each outcome right, and temperatures within 50 K, better than guessing their median and 75% in order). So did an earlier version, whose cases guided its changes. It ran at its own doses, on flat faces, and is fitted to no case, but wasn't built blind to any. Growth counted, self-limited or not, at any temperature that the paper tried, unless one foreign solid stayed favoured. The figures are rev-vdW-DF2's. Its new cases are too few for a pass. Of 6 processes that grew the metal, it grew it in 3, but all of those are just old cases with one more dose. In 6 that grew an oxide or a nitride, it grew no metal, but nothing else either. For 7 precursors, its temperatures of decomposition were a mean 219 K from the published ones (42% of the absolute temperature; +162 K with its sign), or 120 K (23%; +40 K) if their carbon can become graphite, against 85 K for guessing their median. Many of the published ones are only upper bounds, and one is disputed. On the old cases, which are no test of the changes, it grew the metal in 19 of the 24 that did (RPBE in 4, and rev-vdW-DF2 in 2 if every adsorbate crowds every other), and wrongly in 3 of the 11 that didn't. It was off by 78 K (16%; +58 K) in 18 lowest reported temperatures of growth, against 47 K for guessing, and by 267 K (50%; +255 K) in 8 of decomposition, or 126 K (24%; +37 K) with graphite, against 86 K. Temperatures outside 50 to 650 °C count as those ends, and without graphite 9 of the 15 precursors didn't decompose below 650 °C. Most of the processes that grew the metal burn the ligands of Ru, Rh or Ir, and none confirms the model's growth from a chloride, or of a silicide or an aluminide. The model also missed our pass mark on published processes for Co, Cu, Ni, Pt, W and four nitrides, with no silicide or aluminide among them. They were listed beforehand, but the model was then changed after runs on closely related cycles, and a few weren't calculated. In rev-vdW-DF2 it grew the metal in 13 of 15 that did (7 if every adsorbate crowds every other, and 4 in RPBE), though two of those were only a Cu precursor's own decomposition. The count stayed at 13 until more of nitrogen's steps were added, which made it 14, but that came after these results had been seen, so the gain is no test. It grew the metal in just 2 of 12 more that had been set aside as poorer tests. It grew a conducting nitride in 2 of 10 that did, and only from 450 °C. Of 28 that gave an oxide, another nitride or nothing, it wrongly grew the conductor in 11 (4 with that crowding), and nothing in 14. With O₂ or O₃ as the only co-reactant, all 12 processes of Co, Cu, Ni and W really gave oxides, but it gave the metal in 7. It was off by a mean 122 K (23% of the absolute temperature; +89 K with its sign) in 11 lowest reported temperatures of growth, most of all on the nitrides, against 79 K for guessing their median. In 11 temperatures of decomposition, many only bounds and none on Cu or Ni, it was off by 264 K (51%; +264 K), or 135 K (26%; +84 K) with graphite, against 66 K. Those figures count as 650 °C the 2 that didn't grow below that, and the 7 that didn't decompose (1 with graphite)."], "members": [{"member": "Al₃Ti(110)", "note": "TiCl3 leaves as fast as its vapour pressure in the model allows at 175 to 200 °C in rev-vdW-DF2; 200 to 250 °C in r²SCAN+rVV10; 225 to 275 °C in optB88-vdW. That rate is an upper bound, and the pressure can be several powers of ten off, so any etching, onset or end of growth there is unsure. In rev-vdW-DF2 at 350 to 400 °C a dose converts or removes nearly all of the main solid in the one layer within reach, so with a deeper reach it might go on. Near or below the simulated amounts of C* and N*, DFT's layers rebuild the face or react, so their saturation is unsure, and a real face may go on reacting.", "rev-vdW-DF2": 0.0, "r²SCAN+rVV10": 0.0, "optB88-vdW": 0.0, "RPBE": 0.0}, {"member": "γ-TiAl(110)", "note": "TiCl3 leaves as fast as its vapour pressure in the model allows at 175 to 200 °C in rev-vdW-DF2; 200 to 225 °C in r²SCAN+rVV10; 225 to 250 °C in optB88-vdW. That rate is an upper bound, and the pressure can be several powers of ten off, so any etching, onset or end of growth there is unsure. At 375 °C in r²SCAN+rVV10 the cycles don't settle, but swing, and their mean is given. Such swings need the model's uniform layer, and may not be real. In rev-vdW-DF2 at 375 to 400 °C a dose converts or removes nearly all of the main solid in the one layer within reach, so with a deeper reach it might go on. Near or below the simulated amounts of C*, Cl* and N*, DFT's layers rebuild the face or react, so their saturation is unsure, and a real face may go on reacting.", "rev-vdW-DF2": 0.0, "r²SCAN+rVV10": 0.0, "optB88-vdW": 0.0, "RPBE": 0.0}], "agreement": {"margin": 25.0, "all methods but RPBE": {"on_each_member's_sign": {"agree": 0, "disagree": 0, "too_close_to_tell": 2}, "on_each_pair's_order": {"agree": 0, "disagree": 0, "too_close_to_tell": 1}}, "all methods": {"on_each_member's_sign": {"agree": 0, "disagree": 0, "too_close_to_tell": 2}, "on_each_pair's_order": {"agree": 0, "disagree": 0, "too_close_to_tell": 1}}, "r²SCAN+rVV10 against rev-vdW-DF2": {"on_each_member's_sign": {"agree": 0, "disagree": 0, "too_close_to_tell": 2}, "on_each_pair's_order": {"agree": 0, "disagree": 0, "too_close_to_tell": 1}, "mean_difference": 0.0, "mean_absolute_difference_as_percent_of_the_mean_size": null, "mean_absolute_difference_in_changes_between_members_as_percent_of_their_mean_size": null}, "optB88-vdW against rev-vdW-DF2": {"on_each_member's_sign": {"agree": 0, "disagree": 0, "too_close_to_tell": 2}, "on_each_pair's_order": {"agree": 0, "disagree": 0, "too_close_to_tell": 1}, "mean_difference": 0.0, "mean_absolute_difference_as_percent_of_the_mean_size": null, "mean_absolute_difference_in_changes_between_members_as_percent_of_their_mean_size": null}, "RPBE against rev-vdW-DF2": {"on_each_member's_sign": {"agree": 0, "disagree": 0, "too_close_to_tell": 2}, "on_each_pair's_order": {"agree": 0, "disagree": 0, "too_close_to_tell": 1}, "mean_difference": 0.0, "mean_absolute_difference_as_percent_of_the_mean_size": null, "mean_absolute_difference_in_changes_between_members_as_percent_of_their_mean_size": null}}}]}